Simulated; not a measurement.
{"material": "I4/mmm Mn₂Au(001) on Cmc2₁ Ca₃Ti₂O₇(100)", "family": "metals on semiconductors and insulators", "design": {"substrate": "Ca3Ti2O7", "film": "Mn2Au", "fit": 1}, "method": "One abrupt interface between two stoichiometric slabs in vacuum, at 0 K, with the film strained to the substrate. Indices are on the axes of each space group's standard setting. Each crystal was relaxed beforehand in r²SCAN+rVV10 in VASP. The learned potential PET-MAD ranked its faces and endings, and with D3 chose the arrangement, and but for magnetic metals and some other magnets set the film's thinning and inner displacements and each slab's far face, which DFT holds as they are. r²SCAN+rVV10 in our DFT code (PAW, 480 eV, dipole correction) relaxed up to 6 Å on each side of the interface, and the same atoms of each slab alone, for up to three pairs of endings. The values are those of the pair with the highest work of separation less the cost of its two cuts, which is the potential's less what the bare slabs gain in DFT. Band edges are those of the unstrained bulk crystals in HSE06, plus any spin–orbit shift from r²SCAN in VASP, lined up by the atoms' potentials in each slab's middle, and followed to the interface along any field there.", "check_against_measurements": {"summary": "The barriers were compared with published measurements on 249 pairs, whatever face was measured and with a pair's two barriers related by its measured gap, and were 0.45 eV off for electrons and 0.53 for holes (root mean square), with the largest misses on wide gaps. Their differences between two substrates under one metal beat predicting none, though for electrons only narrowly without the gaps of over 5 eV, but those between two metals on one substrate didn't: they were 0.44 eV off against 0.38, though 70% of those measured at 0.2 eV or more had the right sign. The works were compared with those of 62 pairs, mostly from liquid drops on ceramics or glass and then raised by 28% (the median by which the solid metals' calculated surface energies exceed their liquids' measured surface tensions), and were 0.76 J/m² too high on average, most of all on nitrides, SiC and diamond, and their differences were worse than predicting none (1.04 against 0.54 J/m²). The dipole is unchecked. Where two metals' barriers were calculated to differ by 0.65 eV or more, the measured difference was typically a third of that, so a ranking of metals is the calculation's, and may not hold in real contacts. The 25 electron barriers that were calculated at 0.6 eV or less, with 1.5 eV or more for holes, were 0.5 eV too low on average. About a fifth of the library was added after this comparison: most of its magnets, ordered alloys and semimetals, every crystal of over 24 atoms, and those with Pr, Nd or a noble gas. Eleven electron barriers with those metals, seven of them Cr's, were then 0.77 eV off, or 0.43 without Cr on BN, which was 2.2 eV too low. Three more were stopped unfinished.", "properties": {"electron barrier": {"bar": "missed, with an error in a change of substrate of 0.63 eV, against a bar of 0.40 and 1.31 for predicting no change", "least_change_taken_as_resolved": "0.65 eV"}, "hole barrier": {"bar": "missed, with an error in a change of substrate of 0.80 eV, against a bar of 0.40 and 1.71 for predicting no change", "least_change_taken_as_resolved": "0.8 eV"}}, "failed": {"a barrier's change between two metals on one substrate": "an error of 0.44 eV, against a bar of 0.40 and 0.38 for predicting no change", "work of separation": "an error in a change of 1.04 J/m², against a bar of 0.45 and 0.54 for predicting no change"}}, "known_limit": "Against measurements of liquid metals on crystals with a gap, this method's works of separation did worse than predicting no change. They are those of ideal, clean faces, and can be many times the measured ones, above all on diamond, SiC and nitrides. Our DFT code often warns that a k-mesh, which is shifted off Γ, lacks the crystal's symmetry. For 107 bulk crystals with that warning, the HSE06 gaps were within 0.1 eV of VASP's. Its effect on the slabs is untested.", "warnings": ["r²SCAN often makes a magnetic metal's moments too large, as it may Mn₂Au's.", "Nothing tests how far the two crystals would react in time, or whether this interface could be grown. Other faces, endings or oxygen contents can give very different values."], "caution": "Some of these results are doubtful; see the notes after them.", "substrate": {"formula": "Ca3Ti2O7", "space_group": "Cmc2_1", "lattice_lengths_A": [19.41, 5.4, 5.436], "face": "(100)", "cells_in_the_ending": 1, "outer_planes_before_relaxing": "Ca₂O₂, Ti₂O₂ at 1.8 Å, O₂ at 2.2 Å", "on_the_relaxed_bare_face": "each element's outermost atom lies at a depth of 0.0 Å for O, 0.2 Å for Ca and 1.9 Å for Ti", "hse06_gap_eV": 4.03, "r2scan_rvv10_gap_without_spin_orbit_coupling_eV": 2.87, "spin_orbit_coupling_included": false, "bare_ionisation_energy_eV": 5.39, "bare_electron_affinity_eV": 1.36}, "film": {"formula": "Mn2Au", "space_group": "I4/mmm", "lattice_lengths_A": [3.306, 3.306, 8.453], "face": "(001)", "cells_in_the_ending": 1, "outer_planes_before_relaxing": "Mn, Mn at 1.4 Å, Au at 2.8 Å", "on_the_relaxed_bare_face": "each element's outermost atom lies at a depth of 0.0 Å for Mn and 2.7 Å for Au", "space_group_note": "The group is that without the spins. The cell was relaxed in a magnetic order of lower symmetry.", "note": "The lattice lengths are the unstrained crystal's, and the bare levels the strained film's.", "bare_work_function_eV": 3.96}, "fit": "5 cells of Mn₂Au(001) on 2 of Ca₃Ti₂O₇(100), with [120] along [011], in 58.7 Å² and 141 atoms; the film is strained by +4.0% and +3.3% in the plane and −4.0% along its normal", "values": {"electron_barrier_eV": 0.27, "hole_barrier_eV": 3.76, "work_of_separation_J_per_m2": 1.2, "shortest_distance_across_A": 1.93, "interface_dipole_eV": 2.32}, "standard_errors": {"electron_barrier_eV": 0.2, "hole_barrier_eV": 0.2, "interface_dipole_eV": 0.2}, "definitions": {"electron_barrier_eV": "The substrate's conduction edge less the Fermi level.", "hole_barrier_eV": "The Fermi level less the substrate's valence edge.", "work_of_separation_J_per_m2": "The energy to part the interface into two relaxed slabs, with the film still strained.", "shortest_distance_across_A": "The shortest distance between an atom of the substrate and one of the film.", "interface_dipole_eV": "How far joining raises the film's levels against the substrate's, from where a common vacuum level puts them.", "standard_errors": "Rough allowances for tied endings, a field in a slab, charge in r²SCAN's bands or a semimetal's gap on the k-mesh. They aren't statistical, and leave out the method's own error."}, "search": ["the learned potential PET-MAD, with D3's dispersion, relaxed 32 placings of 2 pairs of endings, and has a work of separation of 2.14 J/m² for this one", "Ca₃Ti₂O₇ ends, before relaxing and in one cell of its face, in Ca₂O₂, Ti₂O₂ at 1.8 Å, O₂ at 2.2 Å", "Mn₂Au ends, before relaxing and in one cell of its face, in Mn, Mn at 1.4 Å, Au at 2.8 Å", "the potential has no spin, and was given V in place of Mn", "in the search, magnetic Mn₂Au kept its bulk's structure throughout"], "other_endings": ["in the same DFT with Mn₂Au ending in Au, Mn at 1.4 Å, Mn at 2.8 Å, which ranks 0.24 J/m² behind: electron barrier 1.16 eV, hole barrier 2.88 eV, dipole +2.02 eV and work of separation 0.91 J/m², with a bare work function of 4.54 eV for Mn₂Au and Au–O nearest across (its joined cell's furthest atom, of Au, moved 0.29 Å)"], "bonding": "shortest distance across 1.93 Å (Mn–O, the film's atom first); contacts within 1.17 times their covalent radii and 0.7 Å of both atoms' shortest: Mn–O 6.8 per nm² at 1.93–1.96 Å, Mn–Ca 6.8 per nm² at 3.17–3.61 Å", "magnetism": ["bulk Mn₂Au is antiferromagnetic, with 4.0 µB on Mn, which came lowest from 8 collinear starts in VASP's r²SCAN before it was relaxed, by 216 meV for each magnetic atom; longer and non-collinear orders weren't tried, and the real crystal's may differ", "in our DFT code's spheres, which differ from VASP's, its magnetic atoms nearest the interface have 3.4 to 4.0 µB on Mn, against 4.2 µB on Mn at the bare face; inside the slab they have 4.0 to 4.1 µB on Mn", "Mn₂Au's cells are counted as magnetic ones, and its slab's moments needn't cancel", "with spins started as in the bulk, the joined cell has −1.2 µB, and its parts −0.5"], "moments_of_the_structures_atoms_bohr_magnetons": [0.0, 0.0, 0.0, 0.0, -0.0, -0.0, 0.0, 0.0, 0.0, 0.0, 0.0, 0.0, 0.0, 0.0, 0.0, 0.0, -0.0, -0.0, 0.0, 0.0, 0.0, 0.0, -0.0, -0.0, -0.0, -0.0, 0.0, 0.0, -0.0, -0.0, 0.03, 0.03, -0.0, -0.0, 0.0, 0.0, -0.0, -0.0, 0.0, 0.0, 0.03, 0.04, 0.0, 0.0, 0.01, 0.01, 0.04, 0.05, 0.0, 0.0, 0.0, 0.0, -0.0, -0.0, 0.0, 0.0, 0.0, 0.0, 0.0, 0.0, 0.0, 0.0, 0.0, 0.0, -0.0, -0.0, 0.0, 0.0, 0.0, 0.0, -0.0, -0.0, -0.0, -0.0, 0.0, 0.0, -0.0, -0.0, 0.03, 0.03, -0.0, -0.0, 0.0, 0.0, -0.0, -0.0, 0.0, 0.0, 0.03, 0.04, -0.0, 0.0, 0.01, 0.01, 0.06, 0.03, -0.06, -4.13, 4.01, -0.0, -4.07, 4.06, 0.0, -3.86, 3.42, -0.06, -4.13, 4.01, -0.01, -4.04, 4.01, -0.02, -4.11, 3.37, -0.06, -4.13, 4.01, -0.01, -4.08, 4.0, 0.0, -3.94, 3.36, -0.06, -4.13, 4.01, -0.01, -4.03, 4.07, 0.03, -4.01, 4.01, -0.06, -4.13, 4.01, -0.0, -4.06, 4.05, -0.02, -3.89, 3.39], "structure": {"cell_A": [[5.4, 5.436, 0.0], [-5.4, 5.436, 0.0], [0.0, 0.0, 44.8]], "symbols": "O O Ca Ca O O Ti Ti O O Ca Ca O O O O Ti Ti O O Ca Ca O O O O Ca Ca O O Ti Ti O O Ca Ca O O O O Ti Ti O O Ca Ca O O O O Ca Ca O O Ti Ti O O Ca Ca O O O O Ti Ti O O Ca Ca O O O O Ca Ca O O Ti Ti O O Ca Ca O O O O Ti Ti O O Ca Ca O O Au Mn Mn Au Mn Mn Au Mn Mn Au Mn Mn Au Mn Mn Au Mn Mn Au Mn Mn Au Mn Mn Au Mn Mn Au Mn Mn Au Mn Mn Au Mn Mn Au Mn Mn Au Mn Mn Au Mn Mn", "substrate_atoms": 96, "positions_from_the_learned_potential_A": [[1.7, 2.78, 7.17], [-1.69, 5.5, 7.17], [-3.94, 5.89, 7.38], [-1.45, 8.62, 7.38], [0.25, 4.52, 8.79], [-0.25, 7.24, 8.79], [1.35, 2.98, 9.02], [-1.35, 5.7, 9.02], [-2.94, 6.73, 9.32], [2.95, 4.01, 9.32], [-1.36, 8.17, 10.99], [-4.04, 5.44, 10.99], [-0.97, 5.73, 10.97], [0.97, 3.01, 10.97], [2.91, 4.06, 12.6], [-2.91, 6.78, 12.6], [-1.35, 5.66, 12.89], [1.35, 2.95, 12.89], [-0.21, 7.2, 13.13], [0.21, 4.49, 13.13], [-1.39, 8.56, 14.6], [-4.01, 5.84, 14.6], [-1.69, 5.54, 14.8], [1.69, 2.82, 14.8], [-1.01, 8.26, 16.83], [-4.39, 5.54, 16.83], [-1.31, 5.84, 17.02], [1.31, 3.12, 17.02], [2.91, 4.49, 18.5], [-2.91, 7.2, 18.5], [-1.35, 8.38, 18.74], [-4.05, 5.66, 18.74], [-0.21, 6.78, 19.03], [0.21, 4.06, 19.03], [1.25, 2.7, 20.72], [-1.32, 5.44, 20.7], [-3.71, 5.74, 20.75], [-1.79, 8.48, 20.69], [0.21, 4.09, 22.37], [-0.27, 6.79, 22.36], [-3.98, 5.59, 22.64], [-1.41, 8.3, 22.43], [-2.94, 7.28, 23.01], [2.92, 4.53, 22.98], [0.56, 2.44, 24.62], [-1.56, 6.23, 24.56], [-4.1, 5.53, 24.9], [-0.03, 7.96, 25.08], [1.7, 8.22, 7.17], [3.7, 5.5, 7.17], [1.46, 5.89, 7.38], [-1.45, 3.18, 7.38], [0.25, 9.96, 8.79], [-0.25, 1.8, 8.79], [1.35, 8.41, 9.02], [4.05, 5.7, 9.02], [2.46, 6.73, 9.32], [-2.45, 4.01, 9.32], [-1.36, 2.73, 10.99], [1.36, 5.44, 10.99], [4.43, 5.73, 10.97], [0.97, 8.44, 10.97], [-2.49, 4.06, 12.6], [2.49, 6.78, 12.6], [4.05, 5.66, 12.89], [1.35, 8.38, 12.89], [-0.21, 1.77, 13.13], [0.21, 9.92, 13.13], [-1.39, 3.12, 14.6], [1.39, 5.84, 14.6], [3.71, 5.54, 14.8], [1.69, 8.26, 14.8], [-1.01, 2.82, 16.83], [1.01, 5.54, 16.83], [4.09, 5.84, 17.02], [1.31, 8.56, 17.02], [-2.49, 4.49, 18.5], [2.49, 7.2, 18.5], [-1.35, 2.95, 18.74], [1.35, 5.66, 18.74], [-0.21, 1.34, 19.03], [0.21, 9.5, 19.03], [1.28, 8.16, 20.75], [4.17, 5.47, 20.73], [1.77, 5.7, 20.7], [-1.74, 3.0, 20.66], [0.12, 9.57, 22.46], [-0.18, 1.44, 22.49], [1.45, 5.56, 22.49], [-1.44, 2.87, 22.42], [2.39, 7.31, 22.77], [-2.45, 4.51, 22.86], [2.2, 8.63, 24.76], [4.5, 4.77, 24.7], [-0.88, 4.19, 25.11], [3.79, 6.9, 25.13], [0.28, 7.75, 37.63], [-0.8, 9.92, 36.26], [0.28, 7.75, 34.94], [-0.8, 9.92, 33.58], [0.28, 7.75, 32.21], [1.36, 5.57, 30.89], [0.28, 7.75, 29.52], [-0.8, 9.92, 28.15], [0.28, 7.75, 26.83], [3.52, 6.66, 37.63], [-2.96, 3.4, 36.26], [3.52, 6.66, 34.94], [-2.96, 3.4, 33.58], [3.52, 6.66, 32.21], [-0.8, 9.92, 30.89], [3.52, 6.66, 29.52], [-2.96, 3.4, 28.15], [3.52, 6.66, 26.83], [-0.8, 4.49, 37.63], [-1.88, 6.66, 36.26], [-0.8, 4.49, 34.94], [-1.88, 6.66, 33.58], [-0.8, 4.49, 32.21], [0.28, 2.31, 30.89], [-0.8, 4.49, 29.52], [-1.88, 6.66, 28.15], [-0.8, 4.49, 26.83], [2.44, 3.4, 37.63], [1.36, 5.57, 36.26], [2.44, 3.4, 34.94], [1.36, 5.57, 33.58], [2.44, 3.4, 32.21], [-1.88, 6.66, 30.89], [2.44, 3.4, 29.52], [1.36, 5.57, 28.15], [2.44, 3.4, 26.83], [-4.04, 5.57, 37.63], [0.28, 2.31, 36.26], [-4.04, 5.57, 34.94], [0.28, 2.31, 33.58], [-4.04, 5.57, 32.21], [-2.96, 3.4, 30.89], [-4.04, 5.57, 29.52], [0.28, 2.31, 28.15], [-4.04, 5.57, 26.83]], "relaxed_positions_A": [[1.7, 2.78, 7.17], [-1.69, 5.5, 7.17], [-3.94, 5.89, 7.38], [-1.45, 8.62, 7.38], [0.25, 4.52, 8.79], [-0.25, 7.24, 8.79], [1.35, 2.98, 9.02], [-1.35, 5.7, 9.02], [-2.94, 6.73, 9.32], [2.95, 4.01, 9.32], [-1.36, 8.17, 10.99], [-4.04, 5.44, 10.99], [-0.97, 5.73, 10.97], [0.97, 3.01, 10.97], [2.91, 4.06, 12.6], [-2.91, 6.78, 12.6], [-1.35, 5.66, 12.89], [1.35, 2.95, 12.89], [-0.21, 7.2, 13.13], [0.21, 4.49, 13.13], [-1.39, 8.56, 14.6], [-4.01, 5.84, 14.6], [-1.69, 5.54, 14.8], [1.69, 2.82, 14.8], [-1.01, 8.26, 16.83], [-4.39, 5.54, 16.83], [-1.31, 5.84, 17.02], [1.31, 3.12, 17.02], [2.91, 4.49, 18.5], [-2.91, 7.2, 18.5], [-1.35, 8.38, 18.74], [-4.05, 5.66, 18.74], [-0.21, 6.78, 19.03], [0.21, 4.06, 19.03], [1.37, 2.78, 20.67], [-1.29, 5.41, 20.65], [-3.6, 5.77, 20.66], [-1.7, 8.52, 20.69], [0.14, 4.0, 22.26], [-0.29, 6.77, 22.29], [-4.03, 5.67, 22.49], [-1.35, 8.43, 22.61], [-2.91, 7.28, 22.82], [2.81, 4.47, 22.98], [1.07, 3.02, 24.25], [-1.56, 6.02, 24.25], [-4.23, 5.73, 24.51], [-0.69, 8.4, 24.52], [1.7, 8.22, 7.17], [3.7, 5.5, 7.17], [1.46, 5.89, 7.38], [-1.45, 3.18, 7.38], [0.25, 9.96, 8.79], [-0.25, 1.8, 8.79], [1.35, 8.41, 9.02], [4.05, 5.7, 9.02], [2.46, 6.73, 9.32], [-2.45, 4.01, 9.32], [-1.36, 2.73, 10.99], [1.36, 5.44, 10.99], [4.43, 5.73, 10.97], [0.97, 8.44, 10.97], [-2.49, 4.06, 12.6], [2.49, 6.78, 12.6], [4.05, 5.66, 12.89], [1.35, 8.38, 12.89], [-0.21, 1.77, 13.13], [0.21, 9.92, 13.13], [-1.39, 3.12, 14.6], [1.39, 5.84, 14.6], [3.71, 5.54, 14.8], [1.69, 8.26, 14.8], [-1.01, 2.82, 16.83], [1.01, 5.54, 16.83], [4.09, 5.84, 17.02], [1.31, 8.56, 17.02], [-2.49, 4.49, 18.5], [2.49, 7.2, 18.5], [-1.35, 2.95, 18.74], [1.35, 5.66, 18.74], [-0.21, 1.34, 19.03], [0.21, 9.5, 19.03], [1.23, 8.11, 20.69], [4.04, 5.46, 20.64], [1.67, 5.66, 20.72], [-1.82, 2.95, 20.66], [0.2, 9.59, 22.3], [-0.21, 1.34, 22.27], [1.26, 5.64, 22.61], [-1.4, 2.89, 22.5], [2.37, 7.16, 22.81], [-2.49, 4.48, 22.83], [1.63, 8.67, 24.32], [4.23, 5.71, 24.23], [0.54, 5.34, 24.62], [4.18, 8.03, 24.51], [0.4, 8.63, 37.38], [-0.68, 10.8, 36.01], [0.4, 8.63, 34.69], [-0.68, 10.8, 33.32], [0.4, 8.63, 31.95], [1.5, 6.52, 30.54], [0.32, 8.66, 29.13], [-0.78, 10.89, 27.78], [-0.27, 8.58, 26.42], [3.64, 7.54, 37.38], [-2.84, 4.28, 36.01], [3.64, 7.54, 34.69], [-2.84, 4.28, 33.32], [3.64, 7.54, 31.95], [-0.7, 10.8, 30.58], [3.73, 7.59, 29.22], [-2.71, 4.28, 27.71], [3.91, 7.77, 26.43], [-0.68, 5.37, 37.38], [-1.76, 7.54, 36.01], [-0.68, 5.37, 34.69], [-1.76, 7.54, 33.32], [-0.68, 5.37, 31.95], [0.44, 3.17, 30.57], [-0.6, 5.37, 29.17], [-1.97, 7.4, 27.78], [-0.03, 5.29, 26.47], [2.56, 4.28, 37.38], [1.48, 6.45, 36.01], [2.56, 4.28, 34.69], [1.48, 6.45, 33.32], [2.56, 4.28, 31.95], [-1.78, 7.52, 30.53], [2.55, 4.31, 29.28], [1.67, 6.71, 27.76], [2.57, 4.38, 26.69], [-3.92, 6.45, 37.38], [0.4, 3.19, 36.01], [-3.92, 6.45, 34.69], [0.4, 3.19, 33.32], [-3.92, 6.45, 31.95], [-2.82, 4.25, 30.53], [-3.96, 6.33, 29.21], [0.57, 3.08, 27.82], [-4.06, 6.12, 26.42]], "largest_force_eV_per_A": 0.556}, "notes_on_the_results": {"warnings": ["The Fermi level has reached r²SCAN's own conduction band, whose carriers hold it back, so the barriers are less sure. The edges are read just behind the relaxed atoms.", "Relaxation hadn't settled in the joined cell (0.56 eV/Å)."]}, "run_times": ["structure search with the learned potential PET-MAD and D3 (141 atoms): 470 s on 16 vCPUs (AMD EPYC).", "r²SCAN+rVV10 potentials and edges of a bulk crystal in our DFT code (24 atoms): 9 s on 16 vCPUs (AMD EPYC).", "HSE06 band edges of a bulk crystal in our DFT code (24 atoms): 19 s on 60 vCPUs (AMD EPYC).", "r²SCAN+rVV10 relaxation of a slab in our DFT code, 7 runs (45 to 141 atoms): 56 to 3,514 s each on 16 vCPUs (AMD EPYC, Intel Xeon).", "r²SCAN+rVV10 single point of a slab in our DFT code, 2 runs (141 atoms): 323 to 1,169 s each on 60 vCPUs (Intel Xeon).", "r²SCAN+rVV10 single point of a slab in our DFT code, 3 runs (45 to 96 atoms): 42 to 272 s each on 16 vCPUs (AMD EPYC, Intel Xeon)."]}